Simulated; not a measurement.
{"material": "Fm-3m TaC(100) on Pmn2₁ AgCd₂GaS₄(100)", "family": "metals on semiconductors and insulators", "design": {"substrate": "AgCd2GaS4", "film": "TaC", "fit": 1}, "method": "One abrupt interface between two stoichiometric slabs in vacuum, at 0 K, with the film strained to the substrate. Indices are on the axes of each space group's standard setting. Each crystal was relaxed beforehand in r²SCAN+rVV10 in VASP. The learned potential PET-MAD ranked its faces and endings, and with D3 chose the arrangement, and but for magnetic metals and some other magnets set the film's thinning and inner displacements and each slab's far face, which DFT holds as they are. r²SCAN+rVV10 in our DFT code (PAW, 480 eV, dipole correction) relaxed up to 6 Å on each side of the interface, and the same atoms of each slab alone, for up to three pairs of endings. The values are those of the pair with the highest work of separation less the cost of its two cuts, which is the potential's less what the bare slabs gain in DFT. Band edges are those of the unstrained bulk crystals in HSE06, plus any spin–orbit shift from r²SCAN in VASP, lined up by the atoms' potentials in each slab's middle, and followed to the interface along any field there.", "check_against_measurements": {"summary": "The barriers were compared with published measurements on 249 pairs, whatever face was measured and with a pair's two barriers related by its measured gap, and were 0.45 eV off for electrons and 0.53 for holes (root mean square), with the largest misses on wide gaps. Their differences between two substrates under one metal beat predicting none, though for electrons only narrowly without the gaps of over 5 eV, but those between two metals on one substrate didn't: they were 0.44 eV off against 0.38, though 70% of those measured at 0.2 eV or more had the right sign. The works were compared with those of 62 pairs, mostly from liquid drops on ceramics or glass and then raised by 28% (the median by which the solid metals' calculated surface energies exceed their liquids' measured surface tensions), and were 0.76 J/m² too high on average, most of all on nitrides, SiC and diamond, and their differences were worse than predicting none (1.04 against 0.54 J/m²). The dipole is unchecked. Where two metals' barriers were calculated to differ by 0.65 eV or more, the measured difference was typically a third of that, so a ranking of metals is the calculation's, and may not hold in real contacts. The 25 electron barriers that were calculated at 0.6 eV or less, with 1.5 eV or more for holes, were 0.5 eV too low on average. About a fifth of the library was added after this comparison: most of its magnets, ordered alloys and semimetals, every crystal of over 24 atoms, and those with Pr, Nd or a noble gas. Eleven electron barriers with those metals, seven of them Cr's, were then 0.77 eV off, or 0.43 without Cr on BN, which was 2.2 eV too low. Three more were stopped unfinished.", "properties": {"electron barrier": {"bar": "missed, with an error in a change of substrate of 0.63 eV, against a bar of 0.40 and 1.31 for predicting no change", "least_change_taken_as_resolved": "0.65 eV"}, "hole barrier": {"bar": "missed, with an error in a change of substrate of 0.80 eV, against a bar of 0.40 and 1.71 for predicting no change", "least_change_taken_as_resolved": "0.8 eV"}}, "failed": {"a barrier's change between two metals on one substrate": "an error of 0.44 eV, against a bar of 0.40 and 0.38 for predicting no change", "work of separation": "an error in a change of 1.04 J/m², against a bar of 0.45 and 0.54 for predicting no change"}}, "warnings": ["Nothing tests how far the two crystals would react in time, or whether this interface could be grown. Other faces, endings or oxygen contents can give very different values."], "caution": "Some of these results are doubtful; see the notes after them.", "substrate": {"formula": "AgCd2GaS4", "space_group": "Pmn2_1", "lattice_lengths_A": [8.135, 6.902, 6.609], "face": "(100)", "cells_in_the_ending": 1, "outer_planes_before_relaxing": "AgGaS₂, Cd₂S₂ at 2.0 Å", "on_the_relaxed_bare_face": "each element's outermost atom lies at a depth of 0.0 Å for S, 0.7 Å for Ag, 0.7 Å for Ga and 2.1 Å for Cd", "hse06_gap_eV": 2.23, "r2scan_rvv10_gap_without_spin_orbit_coupling_eV": 1.56, "spin_orbit_coupling_included": true, "bare_ionisation_energy_eV": 6.6, "bare_electron_affinity_eV": 4.38}, "film": {"formula": "TaC", "space_group": "Fm-3m", "lattice_lengths_A": [4.455, 4.455, 4.455], "face": "(100)", "cells_in_the_ending": 1, "outer_planes_before_relaxing": "TaC, TaC at 2.2 Å", "on_the_relaxed_bare_face": "each element's outermost atom lies at a depth of 0.0 Å for C and 0.2 Å for Ta", "note": "The lattice lengths are the unstrained crystal's, and the bare levels the strained film's.", "bare_work_function_eV": 3.74}, "fit": "9 cells of TaC(100) on 2 of AgCd₂GaS₄(100), with [01-1] along [01-1], in 91.2 Å² and 204 atoms; the film is strained by +3.3% and −1.1% in the plane and −0.1% along its normal", "values": {"electron_barrier_eV": 0.71, "hole_barrier_eV": 1.52, "work_of_separation_J_per_m2": 0.81, "shortest_distance_across_A": 2.15, "interface_dipole_eV": -1.35}, "standard_errors": {}, "definitions": {"electron_barrier_eV": "The substrate's conduction edge less the Fermi level.", "hole_barrier_eV": "The Fermi level less the substrate's valence edge.", "work_of_separation_J_per_m2": "The energy to part the interface into two relaxed slabs, with the film still strained.", "shortest_distance_across_A": "The shortest distance between an atom of the substrate and one of the film.", "interface_dipole_eV": "How far joining raises the film's levels against the substrate's, from where a common vacuum level puts them."}, "search": ["the learned potential PET-MAD, with D3's dispersion, relaxed 32 placings of 2 pairs of endings, and has a work of separation of 0.82 J/m² for this one", "AgCd₂GaS₄ ends, before relaxing and in one cell of its face, in AgGaS₂, Cd₂S₂ at 2.0 Å", "TaC ends, before relaxing and in one cell of its face, in TaC, TaC at 2.2 Å"], "other_endings": ["in the same DFT with AgCd₂GaS₄ ending in Cd₂S₂, AgGaS₂ at 2.2 Å, which ranks 0.07 J/m² behind: electron barrier 0.48 eV, hole barrier 1.74 eV, dipole −1.09 eV and work of separation 0.74 J/m², with a bare ionisation energy of 6.57 eV for AgCd₂GaS₄ and C–Cd nearest across (its joined cell's furthest atom, of Cd, moved 0.94 Å)"], "bonding": "shortest distance across 2.15 Å (C–Ga, the film's atom first); contacts within 1.17 times their covalent radii and 0.7 Å of both atoms' shortest: C–Ga 1.1 per nm² at 2.15 Å, C–Ag 1.1 per nm² at 2.36 Å, Ta–S 4.4 per nm² at 2.53–2.67 Å, Ta–Ga 1.1 per nm² at 2.67 Å, Ta–Ag 1.1 per nm² at 3.49 Å", "structure": {"cell_A": [[6.609, 6.902, 0.0], [-6.609, 6.902, 0.0], [0.0, 0.0, 50.4]], "symbols": "S Cd Cd S Ag Ga S S S Cd Cd S Ag Ga S S S Cd Cd S Ag Ga S S S Cd Cd S Ag Ga S S S Cd Cd S Ag Ga S S S Cd Cd S Ag Ga S S S Cd Cd S Ag Ga S S S Cd Cd S Ag Ga S S S Cd Cd S Ag Ga S S S Cd Cd S Ag Ga S S S Cd Cd S Ag Ga S S S Cd Cd S Ag Ga S S Ta C Ta C Ta C Ta C Ta C Ta C Ta C Ta C Ta C Ta C Ta C Ta C Ta C Ta C Ta C Ta C Ta C Ta C Ta C Ta C Ta C Ta C Ta C Ta C Ta C Ta C Ta C Ta C Ta C Ta C Ta C Ta C Ta C Ta C Ta C Ta C Ta C Ta C Ta C Ta C Ta C Ta C Ta C Ta C Ta C Ta C Ta C Ta C Ta C Ta C Ta C Ta C Ta C Ta C", "substrate_atoms": 96, "positions_from_the_learned_potential_A": [[2.68, 4.9, 7.06], [-3.07, 9.73, 7.99], [0.46, 4.5, 7.92], [-0.67, 9.18, 7.62], [3.23, 5.63, 9.41], [0.04, 1.25, 9.5], [-0.77, 12.91, 9.51], [-4.27, 8.11, 9.5], [-0.72, 9.16, 11.42], [0.03, 4.69, 11.52], [-3.26, 9.12, 11.58], [2.58, 4.65, 11.68], [0.01, 1.11, 13.58], [3.32, 5.69, 13.58], [-4.07, 7.83, 13.58], [-1.02, 12.58, 13.58], [2.57, 4.67, 15.47], [-3.27, 9.15, 15.59], [0.03, 4.66, 15.63], [-0.74, 9.14, 15.75], [3.31, 5.79, 17.64], [0.01, 1.21, 17.64], [-0.76, 12.88, 17.64], [-4.32, 8.13, 17.64], [-0.74, 9.14, 19.54], [0.03, 4.66, 19.66], [-3.27, 9.15, 19.7], [2.57, 4.67, 19.82], [0.01, 1.11, 21.71], [3.32, 5.69, 21.71], [-4.07, 7.83, 21.71], [-1.02, 12.58, 21.71], [2.57, 4.67, 23.61], [-3.27, 9.15, 23.72], [0.03, 4.66, 23.77], [-0.74, 9.14, 23.88], [3.23, 5.51, 26.02], [0.02, 1.28, 25.81], [5.78, 6.04, 25.75], [-4.31, 8.2, 25.82], [-0.72, 9.27, 27.48], [-0.11, 4.81, 28.09], [-3.21, 8.84, 28.05], [2.4, 4.32, 28.11], [-0.69, 0.79, 29.81], [3.44, 5.23, 29.89], [-4.72, 7.44, 29.58], [-0.94, 11.88, 29.67], [-3.92, 4.9, 7.06], [3.54, 9.73, 7.99], [0.46, 11.41, 7.92], [-0.67, 2.27, 7.62], [-3.38, 5.63, 9.41], [0.04, 8.15, 9.5], [-0.77, 6.01, 9.51], [2.34, 8.11, 9.5], [-0.72, 2.26, 11.42], [0.03, 11.6, 11.52], [3.35, 9.12, 11.58], [-4.03, 4.65, 11.68], [0.01, 8.01, 13.58], [-3.29, 5.69, 13.58], [2.54, 7.83, 13.58], [-1.02, 5.68, 13.58], [-4.04, 4.67, 15.47], [3.33, 9.15, 15.59], [0.03, 11.56, 15.63], [-0.74, 2.24, 15.75], [-3.3, 5.79, 17.64], [0.01, 8.12, 17.64], [-0.76, 5.97, 17.64], [2.29, 8.13, 17.64], [-0.74, 2.24, 19.54], [0.03, 11.56, 19.66], [3.33, 9.15, 19.7], [-4.04, 4.67, 19.82], [0.01, 8.01, 21.71], [-3.29, 5.69, 21.71], [2.54, 7.83, 21.71], [-1.02, 5.68, 21.71], [-4.04, 4.67, 23.61], [3.33, 9.15, 23.72], [0.03, 11.56, 23.77], [-0.74, 2.24, 23.88], [-3.21, 5.95, 25.61], [0.02, 8.06, 25.72], [-0.7, 5.91, 25.83], [2.31, 7.93, 25.69], [-0.73, 2.33, 27.74], [0.32, 11.63, 27.49], [3.38, 9.11, 27.58], [-3.83, 4.61, 27.72], [0.79, 8.16, 29.12], [-3.35, 5.56, 29.78], [3.07, 7.52, 29.66], [-1.16, 6.58, 29.61], [3.48, 9.49, 43.12], [-3.13, 4.88, 43.34], [1.27, 9.48, 41.0], [3.47, 9.48, 41.07], [3.48, 9.48, 38.83], [3.48, 7.18, 38.83], [1.27, 9.43, 36.59], [3.47, 9.5, 36.64], [3.48, 9.43, 34.46], [1.27, 9.49, 34.39], [1.25, 9.47, 32.34], [3.47, 9.51, 32.15], [-0.93, 4.89, 43.12], [-0.93, 7.19, 43.34], [-3.13, 4.88, 41.0], [-0.93, 4.88, 41.07], [-0.93, 4.88, 38.83], [-0.93, 2.58, 38.83], [-3.14, 4.93, 36.62], [-0.93, 4.86, 36.64], [-0.96, 4.99, 34.45], [-3.15, 4.87, 34.42], [-3.16, 4.78, 32.29], [-0.92, 4.83, 32.18], [1.27, 7.19, 43.12], [1.27, 9.49, 43.34], [-0.93, 7.18, 41.0], [1.27, 7.18, 41.07], [1.27, 7.18, 38.83], [1.27, 4.88, 38.83], [-0.93, 7.19, 36.61], [1.27, 7.18, 36.64], [1.26, 7.16, 34.44], [-0.94, 7.18, 34.35], [-0.92, 7.14, 32.14], [1.26, 7.17, 32.17], [5.68, 7.19, 43.12], [-0.93, 2.58, 43.34], [3.47, 7.18, 41.0], [5.68, 7.18, 41.07], [5.68, 7.18, 38.83], [-0.93, 11.78, 38.83], [3.48, 7.18, 36.59], [5.68, 7.18, 36.61], [5.68, 7.13, 34.4], [3.47, 7.2, 34.36], [3.46, 7.33, 32.21], [5.69, 7.23, 32.08], [1.27, 2.59, 43.12], [1.27, 4.88, 43.34], [-0.93, 2.58, 41.0], [1.27, 2.58, 41.07], [1.27, 2.58, 38.83], [-5.34, 7.18, 38.83], [-0.93, 2.53, 36.6], [1.27, 2.6, 36.63], [1.28, 2.48, 34.44], [-0.92, 2.58, 34.4], [-0.91, 2.63, 32.36], [1.28, 2.61, 32.14], [3.48, 4.89, 43.12], [3.48, 7.19, 43.34], [1.27, 4.88, 41.0], [3.47, 4.88, 41.07], [3.48, 4.88, 38.83], [-3.13, 9.48, 38.83], [1.28, 4.93, 36.59], [3.48, 4.88, 36.59], [3.52, 5.0, 34.37], [1.28, 4.85, 34.38], [1.24, 4.84, 32.35], [3.44, 4.86, 31.96], [1.27, 11.79, 43.12], [-5.34, 7.19, 43.34], [-0.93, 11.79, 41.0], [1.27, 11.78, 41.07], [1.27, 11.78, 38.83], [1.27, 9.48, 38.83], [-0.93, 11.82, 36.58], [1.27, 11.77, 36.62], [1.26, 11.9, 34.4], [-0.93, 11.75, 34.35], [-0.86, 11.73, 32.17], [1.28, 11.76, 32.11], [-3.13, 7.19, 43.12], [-3.13, 9.49, 43.34], [-5.34, 7.18, 41.0], [-3.14, 7.18, 41.07], [-3.13, 7.18, 38.83], [-3.13, 4.88, 38.83], [-5.34, 7.19, 36.6], [-3.14, 7.2, 36.64], [-3.13, 7.13, 34.44], [-5.33, 7.19, 34.33], [-5.29, 7.27, 32.13], [-3.11, 7.21, 32.2], [-0.93, 9.49, 43.12], [-0.93, 11.79, 43.34], [-3.13, 9.48, 41.0], [-0.93, 9.48, 41.07], [-0.93, 9.48, 38.83], [-0.93, 7.18, 38.83], [-3.13, 9.47, 36.59], [-0.93, 9.5, 36.63], [-0.93, 9.41, 34.43], [-3.13, 9.51, 34.37], [-3.11, 9.45, 32.33], [-0.93, 9.45, 32.1]], "relaxed_positions_A": [[2.68, 4.9, 7.06], [-3.07, 9.73, 7.99], [0.46, 4.5, 7.92], [-0.67, 9.18, 7.62], [3.23, 5.63, 9.41], [0.04, 1.25, 9.5], [-0.77, 12.91, 9.51], [-4.27, 8.11, 9.5], [-0.72, 9.16, 11.42], [0.03, 4.69, 11.52], [-3.26, 9.12, 11.58], [2.58, 4.65, 11.68], [0.01, 1.11, 13.58], [3.32, 5.69, 13.58], [-4.07, 7.83, 13.58], [-1.02, 12.58, 13.58], [2.57, 4.67, 15.47], [-3.27, 9.15, 15.59], [0.03, 4.66, 15.63], [-0.74, 9.14, 15.75], [3.31, 5.79, 17.64], [0.01, 1.21, 17.64], [-0.76, 12.88, 17.64], [-4.32, 8.13, 17.64], [-0.74, 9.14, 19.54], [0.03, 4.66, 19.66], [-3.27, 9.15, 19.7], [2.57, 4.67, 19.82], [0.01, 1.11, 21.71], [3.32, 5.69, 21.71], [-4.07, 7.83, 21.71], [-1.02, 12.58, 21.71], [2.57, 4.67, 23.61], [-3.27, 9.15, 23.72], [0.03, 4.66, 23.77], [-0.74, 9.14, 23.88], [3.21, 5.48, 26.06], [0.02, 1.28, 25.82], [5.76, 6.06, 25.74], [-4.32, 8.22, 25.83], [-0.71, 9.28, 27.49], [-0.11, 4.83, 28.1], [-3.19, 8.75, 28.11], [2.39, 4.26, 28.14], [-0.71, 0.87, 29.84], [3.45, 5.24, 29.85], [-4.76, 7.39, 29.6], [-0.94, 11.9, 29.68], [-3.92, 4.9, 7.06], [3.54, 9.73, 7.99], [0.46, 11.41, 7.92], [-0.67, 2.27, 7.62], [-3.38, 5.63, 9.41], [0.04, 8.15, 9.5], [-0.77, 6.01, 9.51], [2.34, 8.11, 9.5], [-0.72, 2.26, 11.42], [0.03, 11.6, 11.52], [3.35, 9.12, 11.58], [-4.03, 4.65, 11.68], [0.01, 8.01, 13.58], [-3.29, 5.69, 13.58], [2.54, 7.83, 13.58], [-1.02, 5.68, 13.58], [-4.04, 4.67, 15.47], [3.33, 9.15, 15.59], [0.03, 11.56, 15.63], [-0.74, 2.24, 15.75], [-3.3, 5.79, 17.64], [0.01, 8.12, 17.64], [-0.76, 5.97, 17.64], [2.29, 8.13, 17.64], [-0.74, 2.24, 19.54], [0.03, 11.56, 19.66], [3.33, 9.15, 19.7], [-4.04, 4.67, 19.82], [0.01, 8.01, 21.71], [-3.29, 5.69, 21.71], [2.54, 7.83, 21.71], [-1.02, 5.68, 21.71], [-4.04, 4.67, 23.61], [3.33, 9.15, 23.72], [0.03, 11.56, 23.77], [-0.74, 2.24, 23.88], [-3.21, 5.98, 25.61], [0.02, 8.06, 25.73], [-0.7, 5.92, 25.83], [2.3, 7.9, 25.67], [-0.76, 2.34, 27.72], [0.3, 11.65, 27.51], [3.35, 9.08, 27.58], [-3.86, 4.58, 27.67], [0.8, 8.17, 29.13], [-3.37, 5.51, 29.74], [3.07, 7.51, 29.67], [-1.2, 6.61, 29.58], [3.46, 9.5, 43.14], [-3.15, 4.9, 43.35], [1.25, 9.5, 41.01], [3.45, 9.5, 41.09], [3.45, 9.5, 38.84], [3.45, 7.2, 38.84], [1.23, 9.51, 36.59], [3.44, 9.48, 36.66], [3.48, 9.44, 34.46], [1.25, 9.52, 34.39], [1.23, 9.49, 32.33], [3.44, 9.51, 32.17], [-0.95, 4.9, 43.14], [-0.95, 7.2, 43.35], [-3.16, 4.9, 41.01], [-0.95, 4.89, 41.09], [-0.95, 4.89, 38.84], [-0.95, 2.59, 38.84], [-3.14, 4.86, 36.61], [-0.95, 4.91, 36.66], [-0.96, 4.97, 34.47], [-3.18, 4.88, 34.43], [-3.18, 4.81, 32.31], [-0.95, 4.85, 32.19], [1.25, 7.2, 43.14], [1.25, 9.5, 43.35], [-0.95, 7.2, 41.01], [1.25, 7.2, 41.09], [1.25, 7.2, 38.84], [1.25, 4.89, 38.84], [-0.96, 7.2, 36.61], [1.26, 7.19, 36.65], [1.21, 7.19, 34.45], [-0.95, 7.2, 34.38], [-0.95, 7.12, 32.19], [1.23, 7.19, 32.2], [5.66, 7.2, 43.14], [-0.95, 2.6, 43.35], [3.45, 7.2, 41.01], [5.65, 7.2, 41.09], [5.66, 7.2, 38.84], [-0.95, 11.8, 38.84], [3.47, 7.21, 36.59], [5.66, 7.2, 36.64], [5.65, 7.17, 34.42], [3.43, 7.21, 34.4], [3.44, 7.34, 32.27], [5.66, 7.23, 32.13], [1.25, 2.6, 43.14], [1.25, 4.9, 43.35], [-0.95, 2.59, 41.01], [1.25, 2.59, 41.09], [1.25, 2.59, 38.84], [-5.36, 7.2, 38.84], [-0.95, 2.62, 36.61], [1.26, 2.59, 36.64], [1.23, 2.5, 34.44], [-0.95, 2.61, 34.4], [-0.95, 2.66, 32.33], [1.26, 2.61, 32.17], [3.46, 4.9, 43.14], [3.46, 7.2, 43.35], [1.25, 4.9, 41.01], [3.45, 4.89, 41.09], [3.45, 4.89, 38.84], [-3.16, 9.5, 38.84], [1.23, 4.86, 36.59], [3.45, 4.91, 36.61], [3.51, 4.98, 34.41], [1.27, 4.87, 34.39], [1.24, 4.87, 32.34], [3.41, 4.88, 31.97], [1.25, 11.8, 43.14], [-5.36, 7.2, 43.35], [-0.95, 11.8, 41.01], [1.25, 11.8, 41.09], [1.25, 11.8, 38.84], [1.25, 9.5, 38.84], [-0.95, 11.76, 36.59], [1.25, 11.81, 36.64], [1.2, 11.88, 34.43], [-0.95, 11.77, 34.38], [-0.91, 11.76, 32.21], [1.25, 11.77, 32.15], [-3.15, 7.2, 43.14], [-3.15, 9.5, 43.35], [-5.36, 7.2, 41.01], [-3.16, 7.2, 41.09], [-3.16, 7.2, 38.84], [-3.16, 4.89, 38.84], [-5.37, 7.21, 36.6], [-3.17, 7.19, 36.66], [-3.12, 7.18, 34.45], [-5.34, 7.19, 34.38], [-5.33, 7.25, 32.2], [-3.14, 7.21, 32.24], [-0.95, 9.5, 43.14], [-0.95, 11.8, 43.35], [-3.16, 9.5, 41.01], [-0.95, 9.5, 41.09], [-0.95, 9.5, 38.84], [-0.95, 7.2, 38.84], [-3.13, 9.51, 36.58], [-0.95, 9.48, 36.65], [-0.96, 9.44, 34.43], [-3.17, 9.51, 34.38], [-3.14, 9.43, 32.32], [-0.95, 9.48, 32.13]], "largest_force_eV_per_A": 0.06}, "notes_on_the_results": {"known_limit": "Against measurements of liquid metals on crystals with a gap, this method's works of separation did worse than predicting no change. They are those of ideal, clean faces, and can be many times the measured ones, above all on diamond, SiC and nitrides. "}, "run_times": ["structure search with the learned potential PET-MAD and D3 (204 atoms): 360 s on 16 vCPUs (AMD EPYC).", "r²SCAN+rVV10 potentials and edges of a bulk crystal in our DFT code (16 atoms): 10 s on 16 vCPUs (AMD EPYC).", "HSE06 band edges of a bulk crystal in our DFT code (16 atoms): 14 s on 16 vCPUs (AMD EPYC).", "r²SCAN+rVV10 relaxation of a slab in our DFT code, 5 runs (96 to 204 atoms): 50 to 2,824 s each on 16 vCPUs (AMD EPYC, Intel Xeon).", "r²SCAN+rVV10 single point of a slab in our DFT code, 2 runs (204 atoms): 448 to 495 s each on 60 vCPUs (Intel Xeon).", "r²SCAN+rVV10 single point of a slab in our DFT code, 3 runs (96 to 108 atoms): 56 to 140 s each on 16 vCPUs (AMD EPYC, Intel Xeon)."]}